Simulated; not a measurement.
{"formula": "GdBe3As3", "space_group": "R-3", "property": "band gap", "method": {"name": "HSE06, without phonons or spin–orbit coupling", "program": "dft", "known_error": "In our tests on 27 semiconductors to which it gave under 1 eV, HSE06 missed the measured gap by 0.2 eV on average."}, "notes": ["Whether the gap is direct is judged in the zone of the magnetic cell, which is twice as large as the crystal's primitive cell and folds its bands.", "HSE06 with spin–orbit coupling isn't set up here for magnets.", "The remaining notes are on the crystal's structure and ground state.", "r²SCAN can choose the wrong magnetic order, or give one to a crystal that really has none."], "structure": {"cell": {"a": 6.635, "c": 19.994}, "sites": [["Gd", "6c", 0, 0, 0.1663], ["Be", "18f", 0.0011, 0.3307, 0.9584], ["As", "18f", 0.0007, 0.3286, 0.4083]], "relaxed_in": "r²SCAN", "starting_structure": "a guess, made by putting other elements into another crystal's structure, and relaxing or resizing it with learned potentials"}, "values": {"band_gap_eV": 0.62, "gap_type": "indirect", "least_direct_gap_eV": 1.39, "band_gap_with_spin_orbit_eV": null}, "ground_state": {"method": "r²SCAN", "program": "dft", "energy_above_hull_meV_per_atom": 0, "band_gap_eV": 0.45, "magnetic_order": "antiferromagnetic"}, "run_times": {"this_property": ["HSE06 single point with band energies (28 atoms, 16 k-points, bands at 2 k-points, spin-polarised): 89 s on 16 vCPUs (Intel Xeon).", "HSE06 single point with band energies (28 atoms, 16 k-points, bands at 2 k-points, spin-polarised): 47 s on 32 vCPUs (Intel Xeon).", "PBEsol+U single point, 2 runs (28 atoms, 16 k-points, spin-polarised): 16 s each on 4 vCPUs (Intel Xeon).", "PBEsol+U search for the lowest filling of the orbitals (28 atoms, 16 k-points, spin-polarised, light settings): 1.9 min on 4 vCPUs (Intel Xeon).", "Together these used 59 vCPU-minutes."]}}